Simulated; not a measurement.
{"property": "segregation of a dopant, solute or vacancy to a planar fault", "host": "InAs", "host_structure": "zinc-blende", "fault": "intrinsic stacking fault on (1 1 1)", "guest": "B on a site of In, neutral", "series": ["Guests on sites of In at the intrinsic stacking fault on (1 1 1) in zinc-blende InAs"], "definition": "A segregation energy is that of the cell with the guest at a site, less that with it at the reference, 13.7 Å from the fault's middle. A negative one means that the fault binds the guest. The record is for this charge alone, which needn't be the stable one.", "method": "r²SCAN in VASP 6.6.1, with plane waves and PAW, in a fixed periodic cell of 192 sites, in which the faults lie 28 Å apart and the guest 15.0 Å from its images. The learned potential PET-MAD, which knows no charge, relaxed 20 starts, with the guest or its neighbours pushed off each site. r²SCAN relaxed every atom, from each ideal site, shaken and without symmetry. It took the PAW files As, In and B, and our own optimiser moved the atoms. Any Bader charges are critic2's, on VASP's grid, and any moments are within the PAW spheres. The plane waves had a cutoff of 400 eV, with Gaussian smearing of 0.01 eV, and energies are taken to zero width. The k-mesh was 2×2×1, shifted off Γ. Each final structure was run with and without spin, unless it had closed shells and a gap of over 0.4 eV, and the lower state kept. HSE06 and PBEsol repeated the main sites as single points on r²SCAN's structures, at 400 and 400 eV. The structures were scaled by 0.999 for PBEsol, which brings the pure host to that functional's own volume. HSE06 began from r²SCAN's spin, at the one k-point (¼, ¼, ¼) and with a coarser grid for the orbitals, and its energies add r²SCAN's change from those to its own mesh and grid. There is no spin–orbit coupling, and no vibration or temperature. Neighbours are listed out to 3.24 Å, or to 1.22 times the nearest one's distance if that is more. The clean fault's and the perfect crystal's values are from smaller cells, with their own meshes and cutoffs.", "known_errors": "No segregation energy has been checked against a measurement. Wider or longer cells moved ten guests' energies by 0.003 eV (3%) on average, and at most by 0.019. A search with about three times the starts, and harder shakes, changed one of 32 cases drawn at random by over 0.01 eV: an interstitial H, by 0.08. None of those guests had a lone pair. Any checks and tests that are quoted were made in another program, our DFT code, on like cells. On 33 cases in semiconductors, the two programs' segregation energies differed on average by 0.005 eV (2%) in r²SCAN and 0.004 (2%) in HSE06, and at most by 0.04 of 1.5 eV.", "segregation_energy_on_the_site_nearest_the_fault's_middle_eV": {"r2SCAN": 0.036, "HSE06": 0.027, "PBEsol": 0.024}, "agreement": "The methods agree on the sign. They span 0.012, or 41% of their mean size.", "lowest_site_near_the_fault": {"height_ang": 3.99, "segregation_energy_eV": {"r2SCAN": -0.015, "HSE06": -0.018, "PBEsol": -0.02}}, "sites": [{"height_ang": 0.44, "segregation_energy_eV": {"r2SCAN": 0.036, "HSE06": 0.027, "PBEsol": 0.024}, "r2SCAN": {"without_the_guest": {"stacking": "hexagonal", "neighbours_ang": "3 As at 2.656, 1 As at 2.662"}, "neighbours_ang": "3 As at 2.186, 1 As at 2.209", "move_off_the_site_ang": 0.02, "bader_charge_e": 0.2, "gap_on_a_mesh_that_misses_the_band_edges_eV": 1.25}}, {"height_ang": -3.11, "segregation_energy_eV": {"r2SCAN": 0.061, "HSE06": 0.051, "PBEsol": 0.054}, "r2SCAN": {"without_the_guest": {"stacking": "hexagonal", "neighbours_ang": "3 As at 2.656, 1 As at 2.663"}, "neighbours_ang": "3 As at 2.188, 1 As at 2.212", "move_off_the_site_ang": 0.01, "bader_charge_e": 0.2, "gap_on_a_mesh_that_misses_the_band_edges_eV": 1.22}}, {"height_ang": 3.99, "segregation_energy_eV": {"r2SCAN": -0.015, "HSE06": -0.018, "PBEsol": -0.02}, "r2SCAN": {"without_the_guest": {"stacking": "cubic", "neighbours_ang": "4 As at 2.654"}, "neighbours_ang": "2 As at 2.187, 2 As at 2.191", "move_off_the_site_ang": 0.0, "bader_charge_e": 0.2, "gap_on_a_mesh_that_misses_the_band_edges_eV": 1.25}}, {"height_ang": 11.07, "segregation_energy_eV": {"r2SCAN": 0.002}, "r2SCAN": {"without_the_guest": {"stacking": "cubic", "neighbours_ang": "4 As at 2.654"}, "neighbours_ang": "1 As at 2.185, 3 As at 2.193", "move_off_the_site_ang": 0.01, "bader_charge_e": 0.2, "gap_on_a_mesh_that_misses_the_band_edges_eV": 1.21}}, {"height_ang": -13.73, "role": "the reference", "stands_at_eV": 0.0, "r2SCAN": {"without_the_guest": {"stacking": "cubic", "neighbours_ang": "4 As at 2.654"}, "neighbours_ang": "1 As at 2.183, 3 As at 2.191", "move_off_the_site_ang": 0.0, "bader_charge_e": 0.2, "gap_on_a_mesh_that_misses_the_band_edges_eV": 1.2}}], "change_in_the_fault's_energy_for_each_percent_of_those_sites_mJ_per_m2": {"about": "It's an estimate for dilute guests spread at random, with no segregation. One part sums the energies on the 3 atomic planes of In nearest the fault, and is uncertain by about 0.1, from the reference alone. The other is from the fault's own stress, as each per cent changes the lattice by −0.226%, taken as alike along all axes.", "r2SCAN": 0.0, "its_parts": {"from_the_sites": 0.8, "from_the_lattice": -0.8}}, "relaxation_volume_at_the_reference_from_the_cell's_pressure_r2SCAN_ang3": -39.1, "clean_fault_r2SCAN": {"energy_mJ_per_m2": 27.8, "expansion_along_the_normal_ang": 0.015, "volume_for_each_site_ang3": 28.82}, "perfect_crystal_r2SCAN": {"space_group": "F-43m (216)", "unstrained_cell_to_which_the_indices_refer": {"a_ang": 6.131, "b_ang": 6.131, "c_ang": 6.131, "alpha": 90.0, "beta": 90.0, "gamma": 90.0}, "bulk_modulus_at_fixed_shape_and_sites_GPa": 59, "unstrained_gap_on_its_own_denser_mesh_eV": 0.04}, "structures_r2SCAN": {"about": "The atoms are those nearest the guest, in Å from it, with z along the fault's normal.", "cell_ang": [[13.006, -7.509, 0.0], [0.0, 15.018, 0.0], [0.0, 0.0, 28.333]], "at_a_height_of_0.44_ang": ["B 0.000 0.000 0.000", "As -1.786 -1.030 -0.722", "As 0.003 2.064 -0.721", "As 1.790 -1.029 -0.721", "As 0.003 0.003 2.209", "In -2.076 -1.197 -3.421", "In 0.004 2.408 -3.418", "In 2.087 -1.198 -3.419", "In -2.068 -3.645 0.021", "In -4.192 0.032 0.021", "In 2.073 -3.645 0.022", "In -2.121 3.618 0.022", "In 4.195 0.032 0.020", "In -2.096 -1.209 3.427", "In 2.125 3.618 0.020", "In 2.104 -1.209 3.428", "In 0.004 2.428 3.428", "As 0.006 0.004 -4.497"], "at_the_reference": ["B 0.000 0.000 0.000", "As 0.000 -0.002 2.183", "As 1.790 1.033 -0.726", "As -0.001 -2.068 -0.726", "As -1.791 1.032 -0.727", "In -0.001 2.427 3.397", "In -2.103 -1.215 3.397", "In 2.103 -1.215 3.397", "In 2.080 1.201 -3.419", "In 0.000 -2.402 -3.419", "In -2.080 1.201 -3.420", "In 2.082 3.642 0.002", "In 4.195 -0.018 0.002", "In -2.113 -3.625 0.002", "In 2.112 -3.626 0.002", "In -4.196 -0.018 0.002", "In -2.085 3.641 0.001"]}, "run_times": ["r²SCAN relaxation of the perfect crystal, in VASP (2 atoms): 139 s on 16 vCPUs (AMD EPYC).", "r²SCAN relaxation of a fault, with single points of it and of the perfect crystal, in VASP (16 atoms): 176 s on 32 vCPUs (AMD EPYC).", "a search of a guest's sites and forms on the learned potential PET-MAD (192 atoms): 125 s on 16 vCPUs (AMD EPYC).", "r²SCAN runs of the wide cell without a guest, in VASP, 2 runs (192 atoms): 842 to 2,440 s each on 32 vCPUs (AMD EPYC, Intel Xeon).", "r²SCAN relaxation and single point of a guest at one site, in VASP, 5 runs (192 atoms): 3,090 to 14,841 s each on 32 vCPUs (AMD EPYC).", "HSE06 single points on r²SCAN's structures, in VASP, 4 runs (192 atoms): 3,340 to 5,118 s each on 32 vCPUs (AMD EPYC).", "PBEsol search for the perfect crystal's volume, in VASP (2 atoms): 15 s on 16 vCPUs (AMD EPYC).", "PBEsol single points on r²SCAN's structures, in VASP, 4 runs (192 atoms): 320 to 392 s each on 32 vCPUs (AMD EPYC)."]}